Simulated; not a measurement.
{"series": "Wet etching by HF₂⁻, with 3 further water molecules: M(OH)₃–OM(OH)₃", "what_changes": "the element M", "about": "These values are gathered from the members' own records, and the series may have further members that aren't given here. A pair of members is compared in the methods that have both. The methods disagree on it if two put it in opposite orders, each by more than any stated margin, and it's otherwise too close to tell if one is within that margin. Signs are counted likewise. A percentage is null where the mean size is within the margin. Agreement between methods doesn't show that they're right.", "quantities": [{"quantity": "the free-energy barrier at 25 °C, in kJ/mol, as the largest rise from the separate reactants, their complex or an intermediate", "methods_and_checks": ["Each cluster is a free molecule, whose name gives the bond that breaks after a dash, or as atoms 1 and 2 of its SMILES, and one step's rate isn't a film's etch rate. The functionals' values are def2-TZVPD single points by PySCF 2.15.1, in SMD water unless another continuum is named, on B3LYP-D4's structures, which a learned potential proposed, and with B3LYP-D4's vibrations. Any CCSD(T) is Psi4 1.11's DLPNO, with MP2's correction to the basis limit and ωB97M-V's solvation. The separate reactants are the cluster alone, and the etchant with its waters, each at 1 mol/L but for water, which is pure. Every method's barrier is along the path whose top is the lowest found by ωB97M-V, though it may start from a minimum beside that path, and every method's highest free energy is on that same path, which needn't be the lowest by the other methods. These calculations missed their check against measurements. ωB97M-V's barriers are 13 kJ/mol (17%) off on average for molecules in water, and order 49 of 53 clearly different pairs rightly, but its differences are about as far off as the measured ones are large. Against films' etch rates it's 27 kJ/mol (30%) off for Si, Ge and their compounds, and 44 (54%) too low for metals' oxides. It orders only 24 of 35 clear pairs of films rightly, and wrongly makes nitride faster than silica in dilute HF, and Ge slower than Si in H₂O₂.", {"for": ["Sn(OH)₃–OSn(OH)₃", "Ti(OH)₃–OTi(OH)₃", "Zr(OH)₃–OZr(OH)₃", "Hf(OH)₃–OHf(OH)₃"], "about": "A metal starts with at most four neighbours here, fewer than it has in many solids, and so may react far more easily than its film. Its levels include its uptake of water, which is taken to be fast, so they aren't like for like with a nonmetal's. It can take up only the case's own few waters, which it shares with any second metal, so it may still have too few."}], "members": [{"member": "Si(OH)₃–OSi(OH)₃", "note": "Associative.", "ωB97M-V": 48.5, "PBE0-D3(BJ)": 51.3, "r²SCAN-D4": 45.5, "LC-ωPBE-D3(BJ)": 54.6, "CCSD(T)": 60.5, "ωB97M-V in C-PCM": 49.4}, {"member": "Ge(OH)₃–OGe(OH)₃", "note": "Associative.", "ωB97M-V": 28.6, "PBE0-D3(BJ)": 23.7, "r²SCAN-D4": 20.0, "LC-ωPBE-D3(BJ)": 37.1, "ωB97M-V in C-PCM": 24.4}, {"member": "Sn(OH)₃–OSn(OH)₃", "note": "Binding first.", "ωB97M-V": 53.7, "PBE0-D3(BJ)": 50.9, "r²SCAN-D4": 56.5, "LC-ωPBE-D3(BJ)": 56.4, "ωB97M-V in C-PCM": 51.0}, {"member": "Ti(OH)₃–OTi(OH)₃", "note": "Binding first.", "ωB97M-V": 29.7, "PBE0-D3(BJ)": 49.1, "r²SCAN-D4": 38.3, "LC-ωPBE-D3(BJ)": 32.1, "ωB97M-V in C-PCM": 29.1}, {"member": "Zr(OH)₃–OZr(OH)₃", "note": "Binding first.", "ωB97M-V": 49.3, "PBE0-D3(BJ)": 47.8, "r²SCAN-D4": 42.8, "LC-ωPBE-D3(BJ)": 50.5, "ωB97M-V in C-PCM": 44.7}, {"member": "Hf(OH)₃–OHf(OH)₃", "note": "Binding first.", "ωB97M-V": 60.6, "PBE0-D3(BJ)": 55.4, "r²SCAN-D4": 56.6, "LC-ωPBE-D3(BJ)": 62.8, "ωB97M-V in C-PCM": 68.3}], "agreement": {"margin": 4.0, "all methods": {"on_each_member's_sign": {"agree": 6, "disagree": 0}, "on_each_pair's_order": {"agree": 7, "disagree": 1, "too_close_to_tell": 7}}, "PBE0-D3(BJ) against ωB97M-V": {"on_each_member's_sign": {"agree": 6, "disagree": 0}, "on_each_pair's_order": {"agree": 8, "disagree": 0, "too_close_to_tell": 7}, "mean_difference": 1.3, "mean_absolute_difference_as_percent_of_the_mean_size": 13.5, "mean_absolute_difference_in_changes_between_members_as_percent_of_their_mean_size": 63.3}, "r²SCAN-D4 against ωB97M-V": {"on_each_member's_sign": {"agree": 6, "disagree": 0}, "on_each_pair's_order": {"agree": 12, "disagree": 0, "too_close_to_tell": 3}, "mean_difference": -1.78, "mean_absolute_difference_as_percent_of_the_mean_size": 12.4, "mean_absolute_difference_in_changes_between_members_as_percent_of_their_mean_size": 49.4}, "LC-ωPBE-D3(BJ) against ωB97M-V": {"on_each_member's_sign": {"agree": 6, "disagree": 0}, "on_each_pair's_order": {"agree": 12, "disagree": 0, "too_close_to_tell": 3}, "mean_difference": 3.85, "mean_absolute_difference_as_percent_of_the_mean_size": 8.5, "mean_absolute_difference_in_changes_between_members_as_percent_of_their_mean_size": 20.8}, "ωB97M-V in C-PCM against ωB97M-V": {"on_each_member's_sign": {"agree": 6, "disagree": 0}, "on_each_pair's_order": {"agree": 12, "disagree": 0, "too_close_to_tell": 3}, "mean_difference": -0.583, "mean_absolute_difference_as_percent_of_the_mean_size": 7.7, "mean_absolute_difference_in_changes_between_members_as_percent_of_their_mean_size": 33.9}}}, {"quantity": "the path's highest free energy above the separate reactants at 25 °C, in kJ/mol", "methods_and_checks": ["Each cluster is a free molecule, whose name gives the bond that breaks after a dash, or as atoms 1 and 2 of its SMILES, and one step's rate isn't a film's etch rate. The functionals' values are def2-TZVPD single points by PySCF 2.15.1, in SMD water unless another continuum is named, on B3LYP-D4's structures, which a learned potential proposed, and with B3LYP-D4's vibrations. Any CCSD(T) is Psi4 1.11's DLPNO, with MP2's correction to the basis limit and ωB97M-V's solvation. The separate reactants are the cluster alone, and the etchant with its waters, each at 1 mol/L but for water, which is pure. Every method's barrier is along the path whose top is the lowest found by ωB97M-V, though it may start from a minimum beside that path, and every method's highest free energy is on that same path, which needn't be the lowest by the other methods. These calculations missed their check against measurements. ωB97M-V's barriers are 13 kJ/mol (17%) off on average for molecules in water, and order 49 of 53 clearly different pairs rightly, but its differences are about as far off as the measured ones are large. Against films' etch rates it's 27 kJ/mol (30%) off for Si, Ge and their compounds, and 44 (54%) too low for metals' oxides. It orders only 24 of 35 clear pairs of films rightly, and wrongly makes nitride faster than silica in dilute HF, and Ge slower than Si in H₂O₂.", {"for": ["Sn(OH)₃–OSn(OH)₃", "Ti(OH)₃–OTi(OH)₃", "Zr(OH)₃–OZr(OH)₃", "Hf(OH)₃–OHf(OH)₃"], "about": "A metal starts with at most four neighbours here, fewer than it has in many solids, and so may react far more easily than its film. Its levels include its uptake of water, which is taken to be fast, so they aren't like for like with a nonmetal's. It can take up only the case's own few waters, which it shares with any second metal, so it may still have too few."}], "members": [{"member": "Si(OH)₃–OSi(OH)₃", "ωB97M-V": 48.5, "PBE0-D3(BJ)": 44.0, "r²SCAN-D4": 32.7, "LC-ωPBE-D3(BJ)": 54.6, "CCSD(T)": 60.5, "ωB97M-V in C-PCM": 43.9}, {"member": "Ge(OH)₃–OGe(OH)₃", "ωB97M-V": 28.6, "PBE0-D3(BJ)": 23.7, "r²SCAN-D4": 10.8, "LC-ωPBE-D3(BJ)": 37.1, "ωB97M-V in C-PCM": 16.2}, {"member": "Sn(OH)₃–OSn(OH)₃", "ωB97M-V": -69.1, "PBE0-D3(BJ)": -47.6, "r²SCAN-D4": -85.9, "LC-ωPBE-D3(BJ)": -54.9, "ωB97M-V in C-PCM": -86.0}, {"member": "Ti(OH)₃–OTi(OH)₃", "ωB97M-V": 15.3, "PBE0-D3(BJ)": 24.1, "r²SCAN-D4": 2.5, "LC-ωPBE-D3(BJ)": 26.9, "ωB97M-V in C-PCM": 1.2}, {"member": "Zr(OH)₃–OZr(OH)₃", "ωB97M-V": -33.6, "PBE0-D3(BJ)": -10.3, "r²SCAN-D4": -37.0, "LC-ωPBE-D3(BJ)": -28.1}, {"member": "Hf(OH)₃–OHf(OH)₃", "ωB97M-V": -69.6, "PBE0-D3(BJ)": -44.6, "r²SCAN-D4": -68.6, "LC-ωPBE-D3(BJ)": -60.7, "ωB97M-V in C-PCM": -115.7}]}]}